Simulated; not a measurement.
{"series": "Diffusion of O as an interstitial along interfaces of IrAl (CsCl type)", "what_changes": "the liner or cap", "about": "These values are gathered from the members' own records, and the series may have further members that aren't given here. A pair of members is compared in the methods that have both. The methods disagree on it if two put it in opposite orders, each by more than any stated margin, and it's otherwise too close to tell if one is within that margin. Signs are counted likewise. A percentage is null where the mean size is within the margin. Agreement between methods doesn't show that they're right.", "quantities": [{"quantity": "migration barrier in the easiest direction, in eV", "methods_and_checks": ["r²SCAN forms and saddles in the DFT code, from a learned potential's search, with the other methods as single points on those structures, scaled to their own lattices. They're at 0 K, with one defect in a small periodic cell. Each migration barrier counts from the lowest state in its own cell, so an interface that binds the mover can have a higher one than the crystal and still carry more. A migration barrier leaves out the cost of forming the defect. Antisites weren't sought beside a guest, while one of the host's own defects stands for any small group that was found with that atom less or more. Guests weren't tried inside the liner or cap. This sort missed its lab check, of activation energies along wires' interfaces. Differences between liners or caps were off by 0.39 eV, or 128% of their measured size. Real liners and caps are often amorphous, and ours are crystals."], "members": [{"member": "coincidence interface of IrAl(110) with O-terminated α-quartz SiO2(0001)", "note": "For O as an interstitial, at the interface: the host can rebuild around it into a structure that is 0.14 eV lower in r²SCAN, at the relaxations' settings. That was set aside, so its forms here are only metastable, and a route through rebuilt ones might have a lower top. The clean interface already has Ir on sites of the crystal's Al (1.3 to 1.4 Å from the plane). Sites here are named by their atoms in the clean cell. So a guest or vacancy in such an atom's place is really on the other sublattice, and its binding includes that antisite's removal, while the other element in its place restores the crystal's order.", "r²SCAN": 1.68, "PBEsol": 1.64, "RPBE": 1.53}, {"member": "coincidence interface of IrAl(110) with Ta-terminated WC-type TaN(0001)", "r²SCAN": 2.87, "PBEsol": 2.46, "RPBE": 2.53}], "agreement": {"margin": 0.05, "all methods": {"on_each_member's_sign": {"agree": 2, "disagree": 0}, "on_each_pair's_order": {"agree": 1, "disagree": 0}}, "PBEsol against r²SCAN": {"on_each_member's_sign": {"agree": 2, "disagree": 0}, "on_each_pair's_order": {"agree": 1, "disagree": 0}, "mean_difference": -0.225, "mean_absolute_difference_as_percent_of_the_mean_size": 9.9, "mean_absolute_difference_in_changes_between_members_as_percent_of_their_mean_size": 31.1}, "RPBE against r²SCAN": {"on_each_member's_sign": {"agree": 2, "disagree": 0}, "on_each_pair's_order": {"agree": 1, "disagree": 0}, "mean_difference": -0.245, "mean_absolute_difference_as_percent_of_the_mean_size": 10.8, "mean_absolute_difference_in_changes_between_members_as_percent_of_their_mean_size": 16.0}}}, {"quantity": "segregation energy of the lowest state, in eV (negative where it's bound)", "methods_and_checks": ["r²SCAN forms and saddles in the DFT code, from a learned potential's search, with the other methods as single points on those structures, scaled to their own lattices. They're at 0 K, with one defect in a small periodic cell. Each migration barrier counts from the lowest state in its own cell, so an interface that binds the mover can have a higher one than the crystal and still carry more. A migration barrier leaves out the cost of forming the defect. Antisites weren't sought beside a guest, while one of the host's own defects stands for any small group that was found with that atom less or more. Guests weren't tried inside the liner or cap. This sort missed its lab check, of activation energies along wires' interfaces. Differences between liners or caps were off by 0.39 eV, or 128% of their measured size. Real liners and caps are often amorphous, and ours are crystals. The perfect crystal's energy, from which a segregation energy counts, is corrected to a cell of 432 sites, by r²SCAN's change there, in every method. "], "members": [{"member": "coincidence interface of IrAl(110) with O-terminated α-quartz SiO2(0001)", "note": "For O as an interstitial, at the interface: the host can rebuild around it into a structure that is 0.14 eV lower in r²SCAN, at the relaxations' settings. That was set aside, so its forms here are only metastable, and a route through rebuilt ones might have a lower top. The clean interface already has Ir on sites of the crystal's Al (1.3 to 1.4 Å from the plane). Sites here are named by their atoms in the clean cell. So a guest or vacancy in such an atom's place is really on the other sublattice, and its binding includes that antisite's removal, while the other element in its place restores the crystal's order.", "r²SCAN": -3.87, "PBEsol": -3.55, "RPBE": -3.34}, {"member": "coincidence interface of IrAl(110) with Ta-terminated WC-type TaN(0001)", "r²SCAN": -3.61, "PBEsol": -3.33, "RPBE": -3.15}], "agreement": {"margin": 0.05, "all methods": {"on_each_member's_sign": {"agree": 2, "disagree": 0}, "on_each_pair's_order": {"agree": 1, "disagree": 0}}, "PBEsol against r²SCAN": {"on_each_member's_sign": {"agree": 2, "disagree": 0}, "on_each_pair's_order": {"agree": 1, "disagree": 0}, "mean_difference": 0.3, "mean_absolute_difference_as_percent_of_the_mean_size": 8.0, "mean_absolute_difference_in_changes_between_members_as_percent_of_their_mean_size": 15.4}, "RPBE against r²SCAN": {"on_each_member's_sign": {"agree": 2, "disagree": 0}, "on_each_pair's_order": {"agree": 1, "disagree": 0}, "mean_difference": 0.495, "mean_absolute_difference_as_percent_of_the_mean_size": 13.2, "mean_absolute_difference_in_changes_between_members_as_percent_of_their_mean_size": 26.9}}}, {"quantity": "migration barrier in the easiest direction less the perfect crystal's, in eV", "methods_and_checks": ["r²SCAN forms and saddles in the DFT code, from a learned potential's search, with the other methods as single points on those structures, scaled to their own lattices. They're at 0 K, with one defect in a small periodic cell. Each migration barrier counts from the lowest state in its own cell, so an interface that binds the mover can have a higher one than the crystal and still carry more. A migration barrier leaves out the cost of forming the defect. Antisites weren't sought beside a guest, while one of the host's own defects stands for any small group that was found with that atom less or more. Guests weren't tried inside the liner or cap. This sort missed its lab check, of activation energies along wires' interfaces. Differences between liners or caps were off by 0.39 eV, or 128% of their measured size. Real liners and caps are often amorphous, and ours are crystals."], "members": [{"member": "coincidence interface of IrAl(110) with O-terminated α-quartz SiO2(0001)", "note": "For O as an interstitial, at the interface: the host can rebuild around it into a structure that is 0.14 eV lower in r²SCAN, at the relaxations' settings. That was set aside, so its forms here are only metastable, and a route through rebuilt ones might have a lower top. The clean interface already has Ir on sites of the crystal's Al (1.3 to 1.4 Å from the plane). Sites here are named by their atoms in the clean cell. So a guest or vacancy in such an atom's place is really on the other sublattice, and its binding includes that antisite's removal, while the other element in its place restores the crystal's order.", "r²SCAN": 1.43, "PBEsol": 1.35, "RPBE": 1.28}, {"member": "coincidence interface of IrAl(110) with Ta-terminated WC-type TaN(0001)", "r²SCAN": 2.61, "PBEsol": 2.17, "RPBE": 2.29}], "agreement": {"margin": 0.05, "all methods": {"on_each_member's_sign": {"agree": 2, "disagree": 0}, "on_each_pair's_order": {"agree": 1, "disagree": 0}}, "PBEsol against r²SCAN": {"on_each_member's_sign": {"agree": 2, "disagree": 0}, "on_each_pair's_order": {"agree": 1, "disagree": 0}, "mean_difference": -0.26, "mean_absolute_difference_as_percent_of_the_mean_size": 12.9, "mean_absolute_difference_in_changes_between_members_as_percent_of_their_mean_size": 30.5}, "RPBE against r²SCAN": {"on_each_member's_sign": {"agree": 2, "disagree": 0}, "on_each_pair's_order": {"agree": 1, "disagree": 0}, "mean_difference": -0.235, "mean_absolute_difference_as_percent_of_the_mean_size": 11.6, "mean_absolute_difference_in_changes_between_members_as_percent_of_their_mean_size": 14.4}}}, {"quantity": "activation energy of that mover's dilute flux in the easiest direction less the perfect crystal's, in eV (with the segregation energy counted)", "methods_and_checks": ["r²SCAN forms and saddles in the DFT code, from a learned potential's search, with the other methods as single points on those structures, scaled to their own lattices. They're at 0 K, with one defect in a small periodic cell. Each migration barrier counts from the lowest state in its own cell, so an interface that binds the mover can have a higher one than the crystal and still carry more. A migration barrier leaves out the cost of forming the defect. Antisites weren't sought beside a guest, while one of the host's own defects stands for any small group that was found with that atom less or more. Guests weren't tried inside the liner or cap. This sort missed its lab check, of activation energies along wires' interfaces. Differences between liners or caps were off by 0.39 eV, or 128% of their measured size. Real liners and caps are often amorphous, and ours are crystals. The perfect crystal's energy, from which a segregation energy counts, is corrected to a cell of 432 sites, by r²SCAN's change there, in every method. "], "members": [{"member": "coincidence interface of IrAl(110) with O-terminated α-quartz SiO2(0001)", "note": "For O as an interstitial, at the interface: the host can rebuild around it into a structure that is 0.14 eV lower in r²SCAN, at the relaxations' settings. That was set aside, so its forms here are only metastable, and a route through rebuilt ones might have a lower top. The clean interface already has Ir on sites of the crystal's Al (1.3 to 1.4 Å from the plane). Sites here are named by their atoms in the clean cell. So a guest or vacancy in such an atom's place is really on the other sublattice, and its binding includes that antisite's removal, while the other element in its place restores the crystal's order.", "r²SCAN": -2.44, "PBEsol": -2.2, "RPBE": -2.06}, {"member": "coincidence interface of IrAl(110) with Ta-terminated WC-type TaN(0001)", "r²SCAN": -1.0, "PBEsol": -1.16, "RPBE": -0.86}], "agreement": {"margin": 0.05, "all methods": {"on_each_member's_sign": {"agree": 2, "disagree": 0}, "on_each_pair's_order": {"agree": 1, "disagree": 0}}, "PBEsol against r²SCAN": {"on_each_member's_sign": {"agree": 2, "disagree": 0}, "on_each_pair's_order": {"agree": 1, "disagree": 0}, "mean_difference": 0.04, "mean_absolute_difference_as_percent_of_the_mean_size": 11.6, "mean_absolute_difference_in_changes_between_members_as_percent_of_their_mean_size": 27.8}, "RPBE against r²SCAN": {"on_each_member's_sign": {"agree": 2, "disagree": 0}, "on_each_pair's_order": {"agree": 1, "disagree": 0}, "mean_difference": 0.26, "mean_absolute_difference_as_percent_of_the_mean_size": 15.1, "mean_absolute_difference_in_changes_between_members_as_percent_of_their_mean_size": 16.7}}}]}